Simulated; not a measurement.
{"material": "P4/mbm KAlF₄(001) on P4/mmm K₂PdCl₄(001)", "family": "junctions of semiconductors and insulators", "design": {"substrate": "K2PdCl4", "film": "KAlF4", "fit": 1}, "method": "One abrupt interface between two stoichiometric slabs in vacuum, at 0 K, with the film strained to the substrate. Each crystal was relaxed beforehand in r²SCAN+rVV10 in VASP. The learned potential PET-MAD ranked its faces and endings, and with D3 chose the arrangement, and but for a ferromagnet set the film's thinning and inner displacements and each slab's far face, which DFT holds as they are. r²SCAN+rVV10 in our DFT code (PAW, 480 eV, dipole correction) relaxed up to 6 Å on each side of the interface, and the same atoms of each slab alone, for up to three pairs of endings. The values are those of the pair with the highest work of separation less what its two cuts cost in the potential. Band edges are those of the unstrained bulk crystals in HSE06, plus any spin–orbit shift from r²SCAN in VASP, lined up by the atoms' potentials in each slab's middle, and followed to the interface along any field there.", "check_against_measurements": {"summary": "The valence offsets were compared with published measurements on 103 pairs, whatever face was measured, and the conduction offsets on 40, many of them derived from measured gaps. They were 0.91 and 0.93 eV off (root mean square). Half of the valence offsets were within 0.38 eV, but 19 missed by over 1 eV, and the worst by 3.9 eV. Sorted afterwards, those with a face that is said to be made neutral by a partly filled plane, or with a warning of a field, did no better than predicting no change, and those with a gap of over 6 eV were about 1.2 eV off. The work and the dipole are unchecked. About a fifth of the library was added after this comparison: most of its magnets, ordered alloys and semimetals, every crystal of over 24 atoms, and those with Pr, Nd or a noble gas.", "properties": {"valence offset": {"bar": "missed, with a mean error in a change of 0.92 eV, against a bar of 0.35 and 1.76 for predicting no change", "least_change_taken_as_resolved": "0.95 eV"}, "conduction offset": {"bar": "missed, with a mean error in a change of 0.70 eV, against a bar of 0.35 and 1.42 for predicting no change", "least_change_taken_as_resolved": "0.95 eV"}}}, "warnings": ["Nothing tests whether the two crystals would react, or whether this interface could be grown. Other faces, endings or oxygen contents can give very different values."], "caution": "Some of these results are doubtful; see the notes after them.", "substrate": {"formula": "K2PdCl4", "space_group": "P4/mmm", "lattice_lengths_A": [7.004, 7.004, 4.011], "face": "(001)", "cells_in_the_ending": 1, "outer_planes_before_relaxing": "K, PdCl₄ at 2.0 Å", "hse06_gap_eV": 3.05, "spin_orbit_coupling_included": true, "bare_ionisation_energy_eV": 5.06, "bare_electron_affinity_eV": 2.02}, "film": {"formula": "KAlF4", "space_group": "P4/mbm", "lattice_lengths_A": [4.982, 4.982, 6.124], "face": "(001)", "cells_in_the_ending": 1, "outer_planes_before_relaxing": "K, F₂ at 1.3 Å", "hse06_gap_eV": 9.7, "spin_orbit_coupling_included": false, "bare_ionisation_energy_eV": 7.82, "bare_electron_affinity_eV": -1.88}, "fit": "2 cells of KAlF₄(001) on 1 of K₂PdCl₄(001), with [1-10] along [100], in 49.1 Å² and 107 atoms; the film is strained by −0.6% and −0.6% in the plane and +0.4% along its normal", "values": {"valence_offset_eV": -3.04, "conduction_offset_eV": 3.61, "work_of_separation_J_per_m2": 0.59, "shortest_distance_across_A": 2.62, "interface_dipole_eV": -0.28, "alignment": "straddling (type I), with the lower conduction edge in K₂PdCl₄ and the higher valence edge in K₂PdCl₄"}, "standard_errors": {}, "definitions": {"valence_offset_eV": "The film's valence edge less the substrate's.", "conduction_offset_eV": "The film's conduction edge less the substrate's.", "work_of_separation_J_per_m2": "The energy to part the interface into two relaxed slabs, with the film still strained.", "shortest_distance_across_A": "The shortest distance between an atom of the substrate and one of the film.", "interface_dipole_eV": "How far joining raises the film's levels against the substrate's, from where a common vacuum level puts them."}, "search": ["the learned potential PET-MAD, with D3's dispersion, relaxed 32 placings, and has a work of separation of 0.65 J/m² for this one", "K₂PdCl₄ ends, before relaxing and in one cell of its face, in K, PdCl₄ at 2.0 Å", "KAlF₄ ends, before relaxing and in one cell of its face, in K, F₂ at 1.3 Å"], "other_endings": [], "bonding": "shortest distance across 2.62 Å (F–K, the film's atom first); contacts within 1.17 times their covalent radii and 0.7 Å of both atoms' shortest: F–K 8.2 per nm² at 2.62–2.64 Å, K–Pd 2.0 per nm² at 3.02 Å, K–Cl 8.2 per nm² at 3.51–3.55 Å", "structure": {"cell_A": [[7.004, 0.0, 0.0], [0.0, 7.004, 0.0], [0.0, 0.0, 51.2]], "symbols": "K Pd Cl Cl Cl Cl K K Pd Cl Cl Cl Cl K K Pd Cl Cl Cl Cl K K Pd Cl Cl Cl Cl K K Pd Cl Cl Cl Cl K K F F Al Al F F F F F F K K F F Al Al F F F F F F K K F F Al Al F F F F F F K K F F Al Al F F F F F F K K F F Al Al F F F F F F K K F F Al Al F F F F F F K", "substrate_atoms": 35, "positions_from_the_learned_potential_A": [[0.01, 3.5, 6.72], [7.0, 7.0, 8.46], [5.36, 5.36, 8.42], [1.64, 1.63, 8.42], [1.64, 5.36, 8.43], [5.36, 1.63, 8.4], [7.0, 3.5, 10.49], [3.5, 0.0, 10.38], [0.0, 0.0, 12.46], [5.37, 5.37, 12.46], [1.64, 1.64, 12.46], [1.64, 5.37, 12.46], [5.37, 1.64, 12.46], [0.0, 3.5, 14.46], [3.5, 0.0, 14.46], [0.0, 0.0, 16.47], [5.37, 5.37, 16.47], [1.64, 1.64, 16.47], [1.64, 5.37, 16.47], [5.37, 1.64, 16.47], [0.0, 3.5, 18.47], [3.5, 0.0, 18.47], [0.0, 0.0, 20.48], [5.37, 5.37, 20.48], [1.64, 1.64, 20.48], [1.64, 5.37, 20.48], [5.37, 1.64, 20.48], [0.0, 3.51, 22.54], [3.5, 0.0, 22.46], [0.01, 0.01, 24.35], [5.36, 5.38, 24.47], [1.66, 1.64, 24.47], [1.66, 5.38, 24.48], [5.35, 1.64, 24.46], [3.51, 7.0, 26.55], [3.51, 6.98, 44.48], [1.76, 1.72, 43.81], [1.76, 5.23, 43.81], [1.76, 1.73, 42.04], [1.76, 5.23, 42.04], [0.01, 4.79, 42.04], [3.51, 5.66, 42.04], [2.18, 3.48, 42.03], [1.34, 6.98, 42.03], [1.76, 1.73, 40.26], [1.76, 5.23, 40.26], [3.52, 6.98, 38.95], [0.02, 6.98, 38.95], [1.77, 1.72, 37.65], [1.77, 5.22, 37.65], [1.77, 1.72, 35.88], [1.77, 5.23, 35.88], [0.02, 4.79, 35.87], [3.52, 5.67, 35.88], [2.21, 3.47, 35.87], [1.33, 6.98, 35.88], [1.77, 1.72, 34.1], [1.77, 5.23, 34.1], [3.52, 6.98, 32.8], [0.02, 6.98, 32.8], [1.61, 1.84, 31.48], [1.6, 5.11, 31.48], [1.77, 1.73, 29.73], [1.77, 5.22, 29.73], [0.01, 4.86, 29.47], [3.51, 5.64, 30.01], [2.19, 3.48, 29.62], [1.34, 6.98, 29.83], [1.98, 1.58, 27.97], [2.0, 5.38, 27.98], [0.0, 6.96, 27.37], [0.01, 3.48, 44.48], [5.26, 5.23, 43.81], [5.26, 1.73, 43.81], [5.27, 5.23, 42.04], [5.27, 1.73, 42.04], [3.51, 1.29, 42.04], [0.01, 2.16, 42.04], [5.68, 6.98, 42.03], [4.85, 3.48, 42.03], [5.26, 5.23, 40.26], [5.27, 1.73, 40.26], [0.02, 3.47, 38.95], [3.52, 3.47, 38.95], [5.27, 5.23, 37.65], [5.27, 1.72, 37.65], [5.27, 5.23, 35.88], [5.27, 1.72, 35.88], [3.52, 1.28, 35.87], [0.02, 2.16, 35.88], [5.71, 6.98, 35.87], [4.83, 3.47, 35.88], [5.27, 5.23, 34.1], [5.27, 1.72, 34.1], [0.02, 3.47, 32.8], [3.52, 3.47, 32.8], [5.43, 5.12, 31.48], [5.42, 1.83, 31.49], [5.25, 5.22, 29.73], [5.26, 1.73, 29.73], [3.51, 1.31, 29.99], [0.01, 2.1, 29.49], [5.68, 6.98, 29.81], [4.84, 3.48, 29.64], [5.02, 5.37, 27.98], [5.04, 1.59, 27.97], [3.5, 3.48, 26.83]], "relaxed_positions_A": [[0.01, 3.5, 6.72], [7.0, 7.0, 8.46], [5.36, 5.36, 8.42], [1.64, 1.63, 8.42], [1.64, 5.36, 8.43], [5.36, 1.63, 8.4], [7.0, 3.5, 10.49], [3.5, 0.0, 10.38], [0.0, 0.0, 12.46], [5.37, 5.37, 12.46], [1.64, 1.64, 12.46], [1.64, 5.37, 12.46], [5.37, 1.64, 12.46], [0.0, 3.5, 14.46], [3.5, 0.0, 14.46], [0.0, 0.0, 16.47], [5.37, 5.37, 16.47], [1.64, 1.64, 16.47], [1.64, 5.37, 16.47], [5.37, 1.64, 16.47], [0.0, 3.5, 18.47], [3.5, 0.0, 18.47], [0.0, 0.0, 20.48], [5.37, 5.37, 20.48], [1.64, 1.64, 20.48], [1.64, 5.37, 20.48], [5.37, 1.64, 20.48], [0.0, 3.51, 22.54], [3.5, 0.0, 22.46], [0.01, 0.01, 24.35], [5.36, 5.38, 24.47], [1.66, 1.64, 24.47], [1.66, 5.38, 24.48], [5.35, 1.64, 24.46], [3.51, 7.0, 26.55], [3.51, 6.98, 44.48], [1.76, 1.72, 43.81], [1.76, 5.23, 43.81], [1.76, 1.73, 42.04], [1.76, 5.23, 42.04], [0.01, 4.79, 42.04], [3.51, 5.66, 42.04], [2.18, 3.48, 42.03], [1.34, 6.98, 42.03], [1.76, 1.73, 40.26], [1.76, 5.23, 40.26], [3.52, 6.98, 38.95], [0.02, 6.98, 38.95], [1.77, 1.72, 37.65], [1.77, 5.22, 37.65], [1.77, 1.72, 35.88], [1.77, 5.23, 35.88], [0.02, 4.79, 35.87], [3.52, 5.67, 35.88], [2.21, 3.47, 35.87], [1.33, 6.98, 35.88], [1.77, 1.72, 34.1], [1.77, 5.23, 34.1], [3.52, 6.98, 32.8], [0.02, 6.98, 32.8], [1.61, 1.84, 31.48], [1.6, 5.11, 31.48], [1.77, 1.73, 29.73], [1.77, 5.22, 29.73], [0.01, 4.86, 29.47], [3.51, 5.64, 30.01], [2.19, 3.48, 29.62], [1.34, 6.98, 29.83], [1.98, 1.58, 27.97], [2.0, 5.38, 27.98], [0.0, 6.96, 27.37], [0.01, 3.48, 44.48], [5.26, 5.23, 43.81], [5.26, 1.73, 43.81], [5.27, 5.23, 42.04], [5.27, 1.73, 42.04], [3.51, 1.29, 42.04], [0.01, 2.16, 42.04], [5.68, 6.98, 42.03], [4.85, 3.48, 42.03], [5.26, 5.23, 40.26], [5.27, 1.73, 40.26], [0.02, 3.47, 38.95], [3.52, 3.47, 38.95], [5.27, 5.23, 37.65], [5.27, 1.72, 37.65], [5.27, 5.23, 35.88], [5.27, 1.72, 35.88], [3.52, 1.28, 35.87], [0.02, 2.16, 35.88], [5.71, 6.98, 35.87], [4.83, 3.47, 35.88], [5.27, 5.23, 34.1], [5.27, 1.72, 34.1], [0.02, 3.47, 32.8], [3.52, 3.47, 32.8], [5.43, 5.12, 31.48], [5.42, 1.83, 31.49], [5.25, 5.22, 29.73], [5.26, 1.73, 29.73], [3.51, 1.31, 29.99], [0.01, 2.1, 29.49], [5.68, 6.98, 29.81], [4.84, 3.48, 29.64], [5.02, 5.37, 27.98], [5.04, 1.59, 27.97], [3.5, 3.48, 26.83]], "largest_force_eV_per_A": 0.072}, "notes_on_the_results": {"known_limit": "An outer plane is only partly filled on KAlF₄(001) (which keeps K of a plane of K₂) and K₂PdCl₄(001) (which keeps K of a plane of K₂). Such a face's bare levels may be far from a real surface's, and so may the line-up where the crystals hardly bond. The comparison with measurements didn't count these among its partly filled polar planes."}, "run_times": ["structure search with the learned potential PET-MAD and D3 (107 atoms): 211 s on 16 vCPUs (AMD EPYC).", "r²SCAN+rVV10 potentials and edges of a bulk crystal in our DFT code, 2 runs (7 to 12 atoms): 6 to 11 s each on 16 vCPUs (AMD EPYC, Intel Xeon).", "HSE06 band edges of a bulk crystal in our DFT code, 2 runs (7 to 12 atoms): 6 s each on 16 vCPUs (AMD EPYC).", "r²SCAN+rVV10 relaxation of a slab in our DFT code, 3 runs (35 to 107 atoms): 19 to 78 s each on 16 vCPUs (AMD EPYC, Intel Xeon).", "r²SCAN+rVV10 single point of a slab in our DFT code, 3 runs (35 to 107 atoms): 18 to 270 s each on 16 vCPUs (AMD EPYC, Intel Xeon)."]}